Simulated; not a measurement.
{"material": "amorphous Ge₃₂Sb₈Te₆₀", "family": "chalcogenide glasses", "design": {"Ge": 32, "As": 0, "Sb": 8, "Si": 0, "Ga": 0, "chalcogens": {"Te": 100}}, "nominal_atomic_percent": {"Ge": 32, "Sb": 8, "Te": 60.0}, "method": "One small cell of this glass, which a learned potential quenched from the melt. r²SCAN-D3 in the DFT code relaxed the atoms without spin, in a cell whose volume the potential had set, and HSE06 was run on the result. A gap lies between a cell's highest filled and lowest empty levels at Γ. The gap without tail states leaves about four orbitals per hundred atoms out of each band. The formation energy is from the elements' crystals, with no correction. The quench is many orders of magnitude faster than any real melt's, and the glass has no hydrogen or pores, so a deposited film may be denser or lighter. This composition may crystallise or unmix when it is really melted. In tests r²SCAN-D3 lowered the potential's resting cells by 20 to 75 meV/atom, so the potential's structures are approximate.", "check_against_measurements": "None of these values has been checked against measurements.", "atoms_in_the_cell": {"Ge": 25, "Sb": 6, "Te": 47}, "shows_crystalline_order": false, "formation_energy_ev_per_atom": 0.03, "r2scan_gap_ev": 0.575, "r2scan_gap_without_tail_states_ev": 0.987, "hse06_gap_ev": 0.863, "hse06_gap_without_tail_states_ev": 1.289, "relaxation": {"converged": true, "steps": 18, "energy_change_ev": -3.133, "largest_force_left_ev_per_angstrom": 0.064}, "structure_from_the_learned_potential": {"cubic_cell_side_angstrom": 13.657, "positions_angstrom": {"Ge": [[8.71, 0.959, 1.573], [4.659, 12.105, 1.396], [11.259, 9.61, 6.009], [6.721, 10.198, 9.734], [2.576, 3.503, 4.45], [7.26, 12.51, 12.898], [11.53, 6.027, 7.34], [2.853, 1.85, 6.459], [4.408, 5.097, 7.312], [10.918, 12.808, 6.797], [0.456, 10.499, 7.34], [2.952, 13.557, 8.218], [5.061, 1.448, 2.131], [10.029, 4.375, 2.019], [0.614, 10.979, 0.298], [0.322, 6.686, 6.825], [12.725, 6.433, 0.686], [9.12, 9.26, 12.146], [12.396, 2.392, 8.053], [3.127, 12.759, 11.721], [13.528, 5.041, 10.726], [3.288, 5.375, 9.603], [6.627, 9.422, 2.139], [6.289, 4.073, 11.827], [8.325, 7.212, 13.592]], "Sb": [[4.945, 8.746, 6.739], [2.421, 4.611, 13.499], [1.091, 0.381, 2.422], [6.234, 12.962, 6.813], [8.594, 1.463, 10.128], [3.261, 8.38, 0.927]], "Te": [[6.575, 6.441, 7.0], [7.572, 1.557, 3.876], [12.296, 9.27, 0.885], [7.369, 10.35, 7.059], [0.378, 3.055, 3.144], [13.242, 0.395, 6.573], [8.252, 7.975, 10.04], [5.822, 10.122, 13.299], [11.406, 1.63, 10.383], [11.329, 10.752, 8.461], [6.338, 11.619, 3.484], [1.963, 10.303, 11.836], [8.824, 8.077, 2.36], [1.705, 6.752, 11.654], [1.455, 6.448, 2.066], [3.564, 0.318, 4.294], [8.757, 0.724, 7.321], [2.889, 1.06, 0.323], [9.113, 12.106, 1.131], [13.644, 8.883, 5.132], [9.739, 7.54, 6.199], [2.921, 11.462, 6.607], [13.536, 3.494, 12.833], [11.702, 5.969, 3.165], [11.249, 6.047, 9.946], [5.27, 13.198, 9.552], [2.697, 6.014, 5.489], [7.028, 1.89, 13.372], [0.967, 8.321, 8.802], [4.332, 8.861, 9.477], [10.81, 3.698, 6.452], [0.983, 3.982, 8.551], [11.052, 2.019, 1.709], [4.439, 4.003, 2.666], [5.841, 6.29, 13.164], [10.426, 11.584, 4.532], [7.867, 4.222, 9.751], [2.336, 10.783, 2.342], [5.311, 2.716, 6.831], [13.057, 13.241, 0.116], [9.847, 5.121, 13.153], [4.906, 7.765, 3.14], [8.894, 11.866, 10.87], [3.939, 3.185, 10.986], [1.187, 13.656, 10.114], [11.753, 9.269, 11.821], [7.875, 4.333, 3.458]]}}, "structure_relaxed_by_dft": {"cubic_cell_side_angstrom": 13.657, "positions_angstrom": {"Ge": [[9.029, 0.765, 1.256], [4.687, 12.055, 1.079], [11.176, 9.775, 6.079], [6.835, 9.782, 9.52], [3.435, 3.623, 4.014], [7.062, 12.245, 13.059], [11.86, 6.089, 7.409], [2.523, 2.215, 6.488], [4.497, 5.411, 7.751], [10.692, 13.128, 6.528], [0.324, 11.286, 7.775], [2.777, 0.162, 7.986], [5.296, 1.319, 1.789], [10.098, 4.153, 2.293], [0.486, 10.962, 0.557], [0.356, 7.463, 7.032], [12.714, 6.394, 0.846], [9.261, 9.15, 12.267], [12.201, 2.482, 8.311], [3.002, 12.646, 11.442], [0.064, 5.052, 10.865], [3.227, 4.969, 9.86], [6.755, 9.215, 2.205], [6.616, 4.09, 11.979], [8.531, 7.11, 13.631]], "Sb": [[4.568, 8.86, 6.656], [2.322, 3.932, 0.195], [1.328, 0.345, 2.377], [5.728, 12.75, 6.556], [8.236, 1.379, 9.797], [3.161, 8.331, 1.147]], "Te": [[6.503, 6.773, 6.886], [7.656, 1.12, 3.528], [12.235, 9.295, 1.203], [7.234, 10.366, 6.942], [0.934, 3.188, 2.7], [12.897, 0.832, 6.283], [8.497, 7.868, 10.051], [5.912, 9.659, 13.358], [11.014, 0.95, 10.188], [11.12, 11.208, 8.328], [6.344, 11.606, 3.196], [1.963, 10.253, 12.195], [8.932, 7.823, 2.536], [2.125, 6.589, 11.604], [1.403, 6.479, 2.318], [3.714, 0.9, 4.227], [8.511, 0.967, 6.931], [2.82, 0.924, 13.656], [9.477, 11.976, 0.525], [13.52, 9.203, 5.11], [9.918, 7.532, 6.371], [2.921, 11.708, 6.362], [13.227, 3.549, 12.909], [11.718, 5.814, 3.348], [11.514, 6.202, 10.037], [5.08, 13.389, 9.25], [2.606, 6.396, 6.094], [7.199, 1.562, 13.086], [0.676, 8.949, 9.135], [4.274, 9.201, 9.53], [10.524, 3.903, 6.794], [1.06, 3.841, 8.72], [11.259, 1.866, 1.919], [5.037, 3.955, 1.85], [5.992, 6.471, 12.973], [10.302, 11.601, 4.426], [8.047, 4.305, 9.803], [2.283, 10.81, 2.508], [5.04, 2.976, 7.002], [12.964, 13.205, 0.236], [9.684, 4.776, 13.446], [4.946, 7.699, 3.274], [8.031, 11.869, 10.583], [4.256, 3.019, 11.26], [0.915, 13.25, 9.788], [11.88, 8.59, 12.132], [8.087, 3.871, 3.886]]}}, "run_times": ["a learned potential's quench at 0.5 K/ps in LAMMPS, 4 melts to a run, 4 runs (400 atoms): 4,017 to 5,311 s each on 4 vCPUs (AMD EPYC, Intel Xeon).", "a learned potential's quench of 6 small cells in LAMMPS (78 atoms): 233 s on 4 vCPUs (AMD EPYC).", "r²SCAN-D3 relaxation, 6 runs (78 to 83 atoms): 191 to 669 s each on 16 vCPUs (AMD EPYC, Intel Xeon).", "r²SCAN-D3 single point, 6 runs (78 to 83 atoms): 9 to 35 s each on 16 vCPUs (AMD EPYC, Intel Xeon).", "HSE06 single point, 6 runs (78 to 83 atoms): 39 to 89 s each on 16 vCPUs (AMD EPYC, Intel Xeon)."]}